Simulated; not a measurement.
{"series": "On fluorinated α-Al₂O₃(0001), with 10.2 F per nm², one Al atom takes one N₂H₄ after another", "what_changes": "their number", "about": "These values are gathered from the members' own records, and the series may have further members that aren't given here. A pair of members is compared in the methods that have both. The methods disagree on it if two put it in opposite orders, each by more than any stated margin, and it's otherwise too close to tell if one is within that margin. Signs are counted likewise. A percentage is null where the mean size is within the margin. Agreement between methods doesn't show that they're right.", "quantities": [{"quantity": "the energy to take up the last ligand, in eV", "methods_and_checks": ["A model of a step in thermal atomic layer etching. Materials and reagents are varied systematically, so this pair needn't be a known or workable etch. Each value is the energy of its equation's right side less the left, so a large positive one is a very unfavourable step. What isn't in square brackets is a gas. Each gas is the one written molecule, though some would condense or form dimers, as those of Al and Ga do strongly. Plane-wave PAW DFT, with no zero-point terms. Learned potentials proposed the structures, r²SCAN+rVV10 converged them, and any other method is a single point on those. RPBE has no dispersion term, so can put a state that dispersion binds, as it does a large adsorbed molecule, far too high. This sort of step hasn't been checked against measurements on surfaces. With two or more ligands on the atom, one search alone can miss a far lower form. "], "members": [{"member": "1", "note": "[surface] + N₂H₄ → [Al with 1 N₂H₄]. It starts from a rebuilt surface, 0.97 eV below the prepared one in r²SCAN+rVV10, in which the Al atom has moved 5.5 Å and has 3 F and 3 O as neighbours. With 1 N₂H₄, 1 of the surface's own F has gone to a new site, and that state's energy includes this, on which the methods can differ much. Its own record lists a doubt.", "r²SCAN+rVV10": -2.52, "HSE06-D3(BJ)": -2.48, "rev-vdW-DF2": -2.32, "RPBE": -1.64, "ωB97M-V": -2.43}, {"member": "2", "note": "[Al with 1 N₂H₄] + N₂H₄ → [Al with 2 N₂H₄]. It starts from a rebuilt surface, 0.97 eV below the prepared one in r²SCAN+rVV10, in which the Al atom has moved 5.5 Å and has 3 F and 3 O as neighbours. With 1 N₂H₄, 1 of the surface's own F has gone to a new site, and that state's energy includes this, on which the methods can differ much. With 2 N₂H₄, 1 of the surface's own F has gone to a new site, and that state's energy includes this, on which the methods can differ much. By a learned potential, the surface with 2 N₂H₄ on its Al atom is metastable by about 0.3 eV. Its own record lists a doubt.", "r²SCAN+rVV10": -1.59, "HSE06-D3(BJ)": -1.48, "rev-vdW-DF2": -1.45, "RPBE": -0.66, "ωB97M-V": -1.55}], "agreement": {"margin": 0.03, "all methods but RPBE": {"on_each_member's_sign": {"agree": 2, "disagree": 0}, "on_each_pair's_order": {"agree": 1, "disagree": 0}}, "all methods": {"on_each_member's_sign": {"agree": 2, "disagree": 0}, "on_each_pair's_order": {"agree": 1, "disagree": 0}}, "HSE06-D3(BJ) against r²SCAN+rVV10": {"on_each_member's_sign": {"agree": 2, "disagree": 0}, "on_each_pair's_order": {"agree": 1, "disagree": 0}, "mean_difference": 0.075, "mean_absolute_difference_as_percent_of_the_mean_size": 3.6, "mean_absolute_difference_in_changes_between_members_as_percent_of_their_mean_size": 7.5}, "rev-vdW-DF2 against r²SCAN+rVV10": {"on_each_member's_sign": {"agree": 2, "disagree": 0}, "on_each_pair's_order": {"agree": 1, "disagree": 0}, "mean_difference": 0.17, "mean_absolute_difference_as_percent_of_the_mean_size": 8.3, "mean_absolute_difference_in_changes_between_members_as_percent_of_their_mean_size": 6.5}, "ωB97M-V against r²SCAN+rVV10": {"on_each_member's_sign": {"agree": 2, "disagree": 0}, "on_each_pair's_order": {"agree": 1, "disagree": 0}, "mean_difference": 0.065, "mean_absolute_difference_as_percent_of_the_mean_size": 3.2, "mean_absolute_difference_in_changes_between_members_as_percent_of_their_mean_size": 5.4}, "RPBE against r²SCAN+rVV10": {"on_each_member's_sign": {"agree": 2, "disagree": 0}, "on_each_pair's_order": {"agree": 1, "disagree": 0}, "mean_difference": 0.905, "mean_absolute_difference_as_percent_of_the_mean_size": 44.0, "mean_absolute_difference_in_changes_between_members_as_percent_of_their_mean_size": 5.4}}}, {"quantity": "the energy for the atom to leave with its ligands, in eV", "methods_and_checks": ["A model of a step in thermal atomic layer etching. Materials and reagents are varied systematically, so this pair needn't be a known or workable etch. Each value is the energy of its equation's right side less the left, so a large positive one is a very unfavourable step. What isn't in square brackets is a gas. Each gas is the one written molecule, though some would condense or form dimers, as those of Al and Ga do strongly. Plane-wave PAW DFT, with no zero-point terms. Learned potentials proposed the structures, r²SCAN+rVV10 converged them, and any other method is a single point on those. RPBE has no dispersion term, so can put a state that dispersion binds, as it does a large adsorbed molecule, far too high. This sort of step hasn't been checked against measurements on surfaces. With two or more ligands on the atom, one search alone can miss a far lower form. "], "members": [{"member": "1", "note": "[Al with 1 N₂H₄] → [vacancy] + AlF₃(N₂H₄). It starts from a rebuilt surface, 0.97 eV below the prepared one in r²SCAN+rVV10, in which the Al atom has moved 5.5 Å and has 3 F and 3 O as neighbours. With 1 N₂H₄, 1 of the surface's own F has gone to a new site, and that state's energy includes this, on which the methods can differ much. Its own record lists a doubt.", "r²SCAN+rVV10": 5.05, "HSE06-D3(BJ)": 4.96, "rev-vdW-DF2": 4.49, "RPBE": 3.05, "ωB97M-V": 4.92}, {"member": "2", "note": "[Al with 2 N₂H₄] → [vacancy] + AlF₃(N₂H₄)₂. It starts from a rebuilt surface, 0.97 eV below the prepared one in r²SCAN+rVV10, in which the Al atom has moved 5.5 Å and has 3 F and 3 O as neighbours. With 2 N₂H₄, 1 of the surface's own F has gone to a new site, and that state's energy includes this, on which the methods can differ much. By a learned potential, the surface with 2 N₂H₄ on its Al atom is metastable by about 0.3 eV. Its own record lists a doubt.", "r²SCAN+rVV10": 5.53, "HSE06-D3(BJ)": 5.43, "rev-vdW-DF2": 4.97, "RPBE": 3.05, "ωB97M-V": 5.43}], "agreement": {"margin": 0.03, "all methods but RPBE": {"on_each_member's_sign": {"agree": 2, "disagree": 0}, "on_each_pair's_order": {"agree": 1, "disagree": 0}}, "all methods": {"on_each_member's_sign": {"agree": 2, "disagree": 0}, "on_each_pair's_order": {"agree": 0, "disagree": 0, "too_close_to_tell": 1}}, "HSE06-D3(BJ) against r²SCAN+rVV10": {"on_each_member's_sign": {"agree": 2, "disagree": 0}, "on_each_pair's_order": {"agree": 1, "disagree": 0}, "mean_difference": -0.095, "mean_absolute_difference_as_percent_of_the_mean_size": 1.8, "mean_absolute_difference_in_changes_between_members_as_percent_of_their_mean_size": 2.1}, "rev-vdW-DF2 against r²SCAN+rVV10": {"on_each_member's_sign": {"agree": 2, "disagree": 0}, "on_each_pair's_order": {"agree": 1, "disagree": 0}, "mean_difference": -0.56, "mean_absolute_difference_as_percent_of_the_mean_size": 10.6, "mean_absolute_difference_in_changes_between_members_as_percent_of_their_mean_size": 0.0}, "ωB97M-V against r²SCAN+rVV10": {"on_each_member's_sign": {"agree": 2, "disagree": 0}, "on_each_pair's_order": {"agree": 1, "disagree": 0}, "mean_difference": -0.115, "mean_absolute_difference_as_percent_of_the_mean_size": 2.2, "mean_absolute_difference_in_changes_between_members_as_percent_of_their_mean_size": 6.2}, "RPBE against r²SCAN+rVV10": {"on_each_member's_sign": {"agree": 2, "disagree": 0}, "on_each_pair's_order": {"agree": 0, "disagree": 0, "too_close_to_tell": 1}, "mean_difference": -2.24, "mean_absolute_difference_as_percent_of_the_mean_size": 42.3, "mean_absolute_difference_in_changes_between_members_as_percent_of_their_mean_size": 100.0}}}, {"quantity": "the energy of the whole removal from this site, in eV", "methods_and_checks": ["A model of a step in thermal atomic layer etching. Materials and reagents are varied systematically, so this pair needn't be a known or workable etch. Each value is the energy of its equation's right side less the left, so a large positive one is a very unfavourable step. What isn't in square brackets is a gas. Each gas is the one written molecule, though some would condense or form dimers, as those of Al and Ga do strongly. Plane-wave PAW DFT, with no zero-point terms. Learned potentials proposed the structures, r²SCAN+rVV10 converged them, and any other method is a single point on those. RPBE has no dispersion term, so can put a state that dispersion binds, as it does a large adsorbed molecule, far too high. This sort of step hasn't been checked against measurements on surfaces. With two or more ligands on the atom, one search alone can miss a far lower form. "], "members": [{"member": "1", "note": "[surface] + N₂H₄ → [vacancy] + AlF₃(N₂H₄). It starts from a rebuilt surface, 0.97 eV below the prepared one in r²SCAN+rVV10, in which the Al atom has moved 5.5 Å and has 3 F and 3 O as neighbours. Its own record lists a doubt.", "r²SCAN+rVV10": 2.53, "HSE06-D3(BJ)": 2.48, "rev-vdW-DF2": 2.17, "RPBE": 1.4, "ωB97M-V": 2.49}, {"member": "2", "note": "[surface] + 2 N₂H₄ → [vacancy] + AlF₃(N₂H₄)₂. It starts from a rebuilt surface, 0.97 eV below the prepared one in r²SCAN+rVV10, in which the Al atom has moved 5.5 Å and has 3 F and 3 O as neighbours. Its own record lists a doubt.", "r²SCAN+rVV10": 1.42, "HSE06-D3(BJ)": 1.47, "rev-vdW-DF2": 1.2, "RPBE": 0.75, "ωB97M-V": 1.45}], "agreement": {"margin": 0.03, "all methods but RPBE": {"on_each_member's_sign": {"agree": 2, "disagree": 0}, "on_each_pair's_order": {"agree": 1, "disagree": 0}}, "all methods": {"on_each_member's_sign": {"agree": 2, "disagree": 0}, "on_each_pair's_order": {"agree": 1, "disagree": 0}}, "HSE06-D3(BJ) against r²SCAN+rVV10": {"on_each_member's_sign": {"agree": 2, "disagree": 0}, "on_each_pair's_order": {"agree": 1, "disagree": 0}, "mean_difference": 0.0, "mean_absolute_difference_as_percent_of_the_mean_size": 2.5, "mean_absolute_difference_in_changes_between_members_as_percent_of_their_mean_size": 9.0}, "rev-vdW-DF2 against r²SCAN+rVV10": {"on_each_member's_sign": {"agree": 2, "disagree": 0}, "on_each_pair's_order": {"agree": 1, "disagree": 0}, "mean_difference": -0.29, "mean_absolute_difference_as_percent_of_the_mean_size": 14.7, "mean_absolute_difference_in_changes_between_members_as_percent_of_their_mean_size": 12.6}, "ωB97M-V against r²SCAN+rVV10": {"on_each_member's_sign": {"agree": 2, "disagree": 0}, "on_each_pair's_order": {"agree": 1, "disagree": 0}, "mean_difference": -0.005, "mean_absolute_difference_as_percent_of_the_mean_size": 1.8, "mean_absolute_difference_in_changes_between_members_as_percent_of_their_mean_size": 6.3}, "RPBE against r²SCAN+rVV10": {"on_each_member's_sign": {"agree": 2, "disagree": 0}, "on_each_pair's_order": {"agree": 1, "disagree": 0}, "mean_difference": -0.9, "mean_absolute_difference_as_percent_of_the_mean_size": 45.6, "mean_absolute_difference_in_changes_between_members_as_percent_of_their_mean_size": 41.4}}}]}